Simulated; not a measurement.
{"series": "Ordered monolayers: R = 1H,1H,2H,2H-perfluorohexyl; bare monoclinic HfO₂(001); 3.79 molecules per nm²", "what_changes": "the head", "about": "These values are gathered from the members' own records, and the series may have further members that aren't given here. A pair of members is compared in the methods that have both. The methods disagree on it if two put it in opposite orders, each by more than any stated margin, and it's otherwise too close to tell if one is within that margin. Signs are counted likewise. A percentage is null where the mean size is within the margin. Agreement between methods doesn't show that they're right.", "quantities": [{"quantity": "the energy of the equation, per molecule, in eV", "methods_and_checks": ["Plane-wave PAW DFT in VASP 6.6.1, at 0 K with no vibrations. rev-vdW-DF2 relaxed the structures, and r²SCAN+rVV10, optB88-vdW and BEEF-vdW are single points on those. These calculations missed our marks against measured monolayers, as their changes of work function are off by 69 to 87%, mostly too negative, and their energies are unchecked. A second, harder search of 55 random layers found a packing over 0.1 eV lower for 3 of them, by up to 0.3 eV (16%). It moved their changes of work function, which depend strongly on the packing, by about 0.14 eV (12%) on average, and by up to 1.6 eV."], "members": [{"member": "R–COOH → RCOO* + H*", "note": "One of the face's O has moved by 0.8 Å under the layer, and the values include that change of the face.", "rev-vdW-DF2": -2.73, "r²SCAN+rVV10": -3.11, "optB88-vdW": -3.14, "BEEF-vdW": -2.24}, {"member": "R–PO(OH)₂ → RPO₃H* + H*", "rev-vdW-DF2": -3.82, "r²SCAN+rVV10": -4.28, "optB88-vdW": -4.27, "BEEF-vdW": -3.15}, {"member": "R–SH → RS* + H*", "rev-vdW-DF2": -1.87, "r²SCAN+rVV10": -2.19, "optB88-vdW": -2.21, "BEEF-vdW": -1.44}], "agreement": {"margin": 0.1, "all methods": {"on_each_member's_sign": {"agree": 3, "disagree": 0}, "on_each_pair's_order": {"agree": 3, "disagree": 0}}, "r²SCAN+rVV10 against rev-vdW-DF2": {"on_each_member's_sign": {"agree": 3, "disagree": 0}, "on_each_pair's_order": {"agree": 3, "disagree": 0}, "mean_difference": -0.387, "mean_absolute_difference_as_percent_of_the_mean_size": 13.8, "mean_absolute_difference_in_changes_between_members_as_percent_of_their_mean_size": 7.2}, "optB88-vdW against rev-vdW-DF2": {"on_each_member's_sign": {"agree": 3, "disagree": 0}, "on_each_pair's_order": {"agree": 3, "disagree": 0}, "mean_difference": -0.4, "mean_absolute_difference_as_percent_of_the_mean_size": 14.3, "mean_absolute_difference_in_changes_between_members_as_percent_of_their_mean_size": 5.6}, "BEEF-vdW against rev-vdW-DF2": {"on_each_member's_sign": {"agree": 3, "disagree": 0}, "on_each_pair's_order": {"agree": 3, "disagree": 0}, "mean_difference": 0.53, "mean_absolute_difference_as_percent_of_the_mean_size": 18.9, "mean_absolute_difference_in_changes_between_members_as_percent_of_their_mean_size": 12.3}}}, {"quantity": "the change of work function, in eV", "methods_and_checks": ["Plane-wave PAW DFT in VASP 6.6.1, at 0 K with no vibrations. rev-vdW-DF2 relaxed the structures, and r²SCAN+rVV10, optB88-vdW and BEEF-vdW are single points on those. These calculations missed our marks against measured monolayers, as their changes of work function are off by 69 to 87%, mostly too negative, and their energies are unchecked. A second, harder search of 55 random layers found a packing over 0.1 eV lower for 3 of them, by up to 0.3 eV (16%). It moved their changes of work function, which depend strongly on the packing, by about 0.14 eV (12%) on average, and by up to 1.6 eV."], "members": [{"member": "R–COOH → RCOO* + H*", "note": "One of the face's O has moved by 0.8 Å under the layer, and the values include that change of the face.", "rev-vdW-DF2": -0.36, "r²SCAN+rVV10": -0.39, "optB88-vdW": -0.35, "BEEF-vdW": -0.29}, {"member": "R–PO(OH)₂ → RPO₃H* + H*", "rev-vdW-DF2": -0.19, "r²SCAN+rVV10": -0.19, "optB88-vdW": -0.19, "BEEF-vdW": -0.13}, {"member": "R–SH → RS* + H*", "rev-vdW-DF2": 0.0, "r²SCAN+rVV10": 0.04, "optB88-vdW": 0.02, "BEEF-vdW": 0.09}], "agreement": {"margin": 0.3, "all methods": {"on_each_member's_sign": {"agree": 0, "disagree": 0, "too_close_to_tell": 3}, "on_each_pair's_order": {"agree": 1, "disagree": 0, "too_close_to_tell": 2}}, "r²SCAN+rVV10 against rev-vdW-DF2": {"on_each_member's_sign": {"agree": 1, "disagree": 0, "too_close_to_tell": 2}, "on_each_pair's_order": {"agree": 1, "disagree": 0, "too_close_to_tell": 2}, "mean_difference": 0.00333, "mean_absolute_difference_as_percent_of_the_mean_size": null, "mean_absolute_difference_in_changes_between_members_as_percent_of_their_mean_size": null}, "optB88-vdW against rev-vdW-DF2": {"on_each_member's_sign": {"agree": 1, "disagree": 0, "too_close_to_tell": 2}, "on_each_pair's_order": {"agree": 1, "disagree": 0, "too_close_to_tell": 2}, "mean_difference": 0.01, "mean_absolute_difference_as_percent_of_the_mean_size": null, "mean_absolute_difference_in_changes_between_members_as_percent_of_their_mean_size": null}, "BEEF-vdW against rev-vdW-DF2": {"on_each_member's_sign": {"agree": 0, "disagree": 0, "too_close_to_tell": 3}, "on_each_pair's_order": {"agree": 1, "disagree": 0, "too_close_to_tell": 2}, "mean_difference": 0.0733, "mean_absolute_difference_as_percent_of_the_mean_size": null, "mean_absolute_difference_in_changes_between_members_as_percent_of_their_mean_size": null}}}]}